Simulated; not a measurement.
{"formula": "Ba7Pt(BO3)6", "space_group": "R-3", "property": "lattice thermal conductivity", "of": {"temperature_K": 300}, "method": {"name": "the phonons' Boltzmann equation with three-phonon, four-phonon and isotope scattering, and wave-like tunnelling between branches, on forces from r²SCAN", "program": "The DFT code, phono3py 4.13 and FourPhonon 1.3, with our own scripts for the force constants", "known_error": "In our test of r²SCAN near 300 K on 44 crystals that are bonded in three dimensions, it lay typically 13% above single crystals' measured values and 50% above polycrystals', and one in ten was off by a factor of 2."}, "notes": ["The crystal is taken as perfectly ordered, and any mixing of its elements on one kind of site, as in a solid solution, would usually lower the conductivity, and greatly if their masses differ widely.", "The conductivity is a mean over directions, for the perfect lattice as it is at 0 K, whether or not that survives to this temperature.", "The force constants were fitted to the forces in 48 randomly displaced supercells, with Born charges found by perturbation theory with r²SCAN.", "The strongest bonds set the cubic forces' share, which says little of a loosely held atom.", "The carriers' medians are weighted by the heat that each mode carries, and that of the free path needn't be the product of the other two. These medians follow whichever modes still carry the heat, so more scattering can raise them.", "Branches are counted from the lowest at each wavevector.", "The phonons' mesh has 135 wavevectors, and a listed mode's share of the heat is that of all its equivalent wavevectors together. The modes nearest Γ also stand for the longer waves that the mesh misses, so their shares, and those of the lowest frequencies, depend on the mesh.", "Tunnelling between branches is in the conductivity, and is left out of the shares of the heat and of the medians.", "An element's sites are numbered in the order in which the structure lists them.", "Wavevectors q are in the reciprocal axes of the conventional cell.", "The values leave out spin–orbit coupling.", "The remaining notes are on the crystal's structure and ground state.", "In our tests on compounds of Rh, Ir, Pd, Pt or Au with oxygen or a halogen, the gap in r²SCAN was typically 30 to 50% narrower than HSE06's, which may itself be too wide.", "With spin–orbit coupling a gap in r²SCAN is usually too narrow, so it needn't be nearer the real one than the gap without."], "structure": {"cell": {"a": 13.09, "c": 9.503}, "sites": [["Ba", "3a", 0, 0, 0], ["Ba", "18f", 0.0347, 0.4668, 0.2995], ["Pt", "3b", 0, 0, 0.5], ["B", "18f", 0.0561, 0.1879, 0.2555], ["O", "18f", 0.0092, 0.2536, 0.2048], ["O", "18f", 0.0261, 0.1481, 0.3964], ["O", "18f", 0.0346, 0.8668, 0.1809]], "relaxed_in": "r²SCAN", "starting_structure": "a guess, made by putting other elements into another crystal's structure, and relaxing or resizing it with learned potentials"}, "values": {"conductivity_W_per_m_K": 1.5, "conductivity_by_axis_W_per_m_K": {"a": 1.4, "b": 1.4, "c": 1.6}, "isotopically_pure_conductivity_W_per_m_K": 1.5, "conductivity_in_100_nm_grains_W_per_m_K": 1.2, "conductivity_by_axis_within_one_100_nm_grain_W_per_m_K": {"a": 1.1, "b": 1.1, "c": 1.3}, "frequency_below_which_heat_is_carried_in_100_nm_grains_cm-1": {"50%": 41, "90%": 118}, "percent_of_heat_by_the_lowest_three_branches_in_100_nm_grains": 69, "lattice_thermal_diffusivity_mm2_per_s": 0.75, "isochoric_heat_capacity_MJ_per_m3_K": 1.96, "heat_carriers": {"median_free_path_nm": 23, "median_speed_km_per_s": 2.0, "median_lifetime_ps": 9.1, "percent_of_heat_capacity_that_carries_half_the_heat": 0.53}, "frequency_below_which_heat_is_carried_cm-1": {"50%": 38, "90%": 100}, "percent_of_heat_by_frequency_cm-1": {"0 to 40": 52, "40 to 60": 27, "60 to 80": 7, "80 to 100": 5, "100 to 120": 2, "120 to 140": 2, "140 to 160": 1, "160 to 180": 1, "over 180": 5}, "percent_of_heat_by_branch": {"1": 29, "2": 25, "3": 21, "4": 2, "5": 1, "6": 1, "7 to 96": 20}, "modes_that_carry_the_most_heat": [{"branch": 3, "at": "q = (1/3, 0, 0)", "equivalent_wavevectors": 6, "frequency_cm-1": 41, "speed_km_per_s": 3.8, "lifetime_ps": 9.2, "percent_of_heat": 8.5}, {"branch": 1, "at": "q = (1/3, 0, 0)", "equivalent_wavevectors": 6, "frequency_cm-1": 22, "speed_km_per_s": 2.2, "lifetime_ps": 22, "percent_of_heat": 7.1}, {"branch": 3, "at": "q = (0, 0, 1/5)", "equivalent_wavevectors": 2, "frequency_cm-1": 35, "speed_km_per_s": 4.7, "lifetime_ps": 20, "percent_of_heat": 6.9}, {"branch": 2, "at": "q = (1/3, 0, 0)", "equivalent_wavevectors": 6, "frequency_cm-1": 24, "speed_km_per_s": 2.3, "lifetime_ps": 18, "percent_of_heat": 6.3}, {"branch": 1, "at": "q = (0, 1/3, 1/5)", "equivalent_wavevectors": 6, "frequency_cm-1": 27, "speed_km_per_s": 2.1, "lifetime_ps": 26, "percent_of_heat": 6.0}, {"branch": 2, "at": "q = (0, 1/3, 1/5)", "equivalent_wavevectors": 6, "frequency_cm-1": 28, "speed_km_per_s": 2.1, "lifetime_ps": 23, "percent_of_heat": 5.1}, {"branch": 3, "at": "q = (1/3, 0, 1/5)", "equivalent_wavevectors": 6, "frequency_cm-1": 51, "speed_km_per_s": 3.0, "lifetime_ps": 7.3, "percent_of_heat": 3.6}, {"branch": 1, "at": "q = (1/3, 0, 1/5)", "equivalent_wavevectors": 6, "frequency_cm-1": 27, "speed_km_per_s": 2.0, "lifetime_ps": 16, "percent_of_heat": 3.4}], "heat_capacity_weighted_anharmonic_linewidth_percent_of_frequency": 2.7, "cubic_forces_at_classical_thermal_displacements_percent_of_harmonic": 14, "four_phonon_percent_of_heat_carrying_phonons_scattering": 12, "tunnelling_percent_of_conductivity": 20}, "ground_state": {"method": "r²SCAN", "program": "dft", "energy_above_hull_meV_per_atom": 0, "magnetic_order": "none"}, "notes_on_the_results": {"notes": ["The conductivity would be 11% higher without four-phonon scattering, and unchanged in the relaxation-time approximation.", "Our own correction for the longest sound waves, which phono3py's mesh samples poorly, gives 17% of the conductivity.", "The grains' walls are taken to scatter every phonon. The conductivity in grains includes 0.29 W/(m K) of tunnelling, which was calculated again with the walls' scattering added to the modes' widths. The values by axis within one grain include tunnelling.", "Tunnelling isn't calculated again for the mean values without four-phonon scattering and with one isotope of each element, but is held at 0.29 W/(m K).", "By the fitted force constants, the lowest optical mode at Γ is 61 cm⁻¹, moving the atoms mostly perpendicular to c, with 87% of its kinetic energy on Ba (48% on Ba2 and 39% on Ba1); and the lowest mode of the waves that double the cell, at q = (1/2, 0, 1/2), is 44 cm⁻¹, with 72% of its kinetic energy on Ba (72% on Ba2), 14% on Pt and 12% on O. A mode can be low because its atoms are heavy, so these shares needn't show which atom is held most loosely.", "A separate calculation of its harmonic spectrum, by frozen waves, found no imaginary mode at its own wavevectors."]}, "run_times": {"this_property": ["Drawing of randomly displaced supercells: 3 s on 4 vCPUs (AMD EPYC).", "r²SCAN single point, 52 runs: from 10 s (96 atoms, 4 k-points) to 53 s (160 atoms, 2×2×2 k-mesh) on 16 vCPUs (AMD EPYC), summing to 17 min.", "r²SCAN DFPT permittivity and Born charges with their ground state (32 atoms, 3×3×3 k-mesh, further k-points of its own for the field's response): 24 s on 16 vCPUs (AMD EPYC).", "phono3py and FourPhonon, phonon Boltzmann transport with three-phonon scattering and randomly sampled four-phonon processes, after a fit of force constants to given forces (32 atoms, 135 three-phonon q-points): 7.6 min on 16 vCPUs (AMD EPYC).", "Together these used 6.7 vCPU-hours."]}}